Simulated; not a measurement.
{"formula": "Ca2GeB2O7", "space_group": "P-42_1m", "property": "Raman spectrum", "method": {"name": "harmonic modes at Γ, from force constants, Born charges and Raman tensors by perturbation theory in r²SCAN, with Placzek's formula for a powder's areas at 532 nm and 300 K, off resonance", "program": "The DFT code, with our own scripts for the modes, their symmetries and their areas", "known_error": "In our tests on 40 insulators, half of 110 measured Raman lines were met within 1.4%, and nine in ten within 7%; the line of largest area was the one that is measured strongest in 8 of 10 crystals (whose spectra we took from memory), and no efficiency was set against a measured one."}, "notes": ["Strongest means of largest area. Widths aren't calculated, and a narrow line may stand taller.", "Only a few kinds of bond are examined in naming a mode's motion, so it may also stretch others.", "Stability away from Γ wasn't calculated.", "The remaining notes are on the crystal's structure and ground state.", "The gap in r²SCAN is typically 20 to 30% too narrow, by our tests."], "values": {"lines_allowed_by_symmetry": 45, "strongest_line_cm-1": 827, "strongest_line_percent_of_area": 40, "strongest_line_efficiency_1e-9_per_cm_per_sr": 51, "total_efficiency_1e-9_per_cm_per_sr": 130, "lines": [{"frequency_cm-1": 136, "symmetry": "E", "area_percent_of_strongest": "<1", "kinetic_energy_and_motion": "O 44%, Ca 27%, Ge 26%"}, {"frequency_cm-1": 143, "symmetry": "B1", "area_percent_of_strongest": "<1", "kinetic_energy_and_motion": "Ca 55%, Ge 31%"}, {"frequency_cm-1": 176, "symmetry": "E", "area_percent_of_strongest": "<1", "kinetic_energy_and_motion": "Ca 81%"}, {"frequency_cm-1": 189, "symmetry": "A1", "area_percent_of_strongest": "<1", "kinetic_energy_and_motion": "Ca 99%"}, {"frequency_cm-1": 191, "symmetry": "B1", "area_percent_of_strongest": "<1", "kinetic_energy_and_motion": "Ge 46%, Ca 36%, O 18%"}, {"frequency_cm-1": 210, "symmetry": "E", "area_percent_of_strongest": "<1", "kinetic_energy_and_motion": "O 43%, Ge 41%"}, {"frequency_cm-1": 225, "symmetry": "A1", "area_percent_of_strongest": "<1", "kinetic_energy_and_motion": "O 48%, Ca 44%"}, {"frequency_cm-1": 225, "symmetry": "B1", "area_percent_of_strongest": "<1", "kinetic_energy_and_motion": "O 86%"}, {"frequency_cm-1": 228, "symmetry": "B2", "area_percent_of_strongest": "<1", "kinetic_energy_and_motion": "Ca 56%, Ge 23%, O 21%"}, {"frequency_cm-1": 230, "symmetry": "E", "area_percent_of_strongest": 2, "kinetic_energy_and_motion": "Ca 56%, O 40%"}, {"frequency_cm-1": 256, "symmetry": "E", "area_percent_of_strongest": 2, "kinetic_energy_and_motion": "O 61%, Ca 26%"}, {"frequency_cm-1": 282, "symmetry": "B2", "area_percent_of_strongest": 1, "kinetic_energy_and_motion": "O 32%, Ge 31%, Ca 29%"}, {"frequency_cm-1": 283, "symmetry": "E", "area_percent_of_strongest": 7, "kinetic_energy_and_motion": "O 62%, Ca 20%"}, {"frequency_cm-1": 291, "symmetry": "A1", "area_percent_of_strongest": 7, "kinetic_energy_and_motion": "O 65%, Ca 20%, B 15%; shifts B₂O₇ groups"}, {"frequency_cm-1": 304, "symmetry": "E", "area_percent_of_strongest": "<1", "kinetic_energy_and_motion": "O 55%, Ca 37%"}, {"frequency_cm-1": 334, "symmetry": "A1", "area_percent_of_strongest": 2, "kinetic_energy_and_motion": "O 76%, Ca 22%; bends B₂O₇ groups"}, {"frequency_cm-1": 336, "symmetry": "B2", "area_percent_of_strongest": 4, "kinetic_energy_and_motion": "O 63%, Ca 28%; bends B₂O₇ groups"}, {"frequency_cm-1": 347, "symmetry": "E", "area_percent_of_strongest": 12, "kinetic_energy_and_motion": "O 63%, Ge 27%"}, {"frequency_cm-1": 348, "symmetry": "B2", "area_percent_of_strongest": 2, "kinetic_energy_and_motion": "Ca 48%, O 47%"}, {"frequency_cm-1": 374, "symmetry": "A1", "area_percent_of_strongest": 2, "kinetic_energy_and_motion": "O 85%; bends B₂O₇ groups"}, {"frequency_cm-1": 383, "symmetry": "B1", "area_percent_of_strongest": 7, "kinetic_energy_and_motion": "O 97%; bends B₂O₇ groups"}, {"frequency_cm-1": 386, "symmetry": "E", "area_percent_of_strongest": 9, "kinetic_energy_and_motion": "O 86%; bends B₂O₇ groups"}, {"frequency_cm-1": 423, "symmetry": "E", "area_percent_of_strongest": 3, "kinetic_energy_and_motion": "O 88%; bends B₂O₇ groups"}, {"frequency_cm-1": 452, "symmetry": "B2", "area_percent_of_strongest": 5, "kinetic_energy_and_motion": "O 83%; bends B₂O₇ groups"}, {"frequency_cm-1": 496, "symmetry": "E", "area_percent_of_strongest": 1, "kinetic_energy_and_motion": "O 78%"}, {"frequency_cm-1": 542, "symmetry": "B1", "area_percent_of_strongest": "<1", "kinetic_energy_and_motion": "O 87%"}, {"frequency_cm-1": 569, "symmetry": "A1", "area_percent_of_strongest": 15, "kinetic_energy_and_motion": "O 98%; bends B₂O₇ groups"}, {"frequency_cm-1": 580, "symmetry": "B2", "area_percent_of_strongest": "<1", "kinetic_energy_and_motion": "O 94%; bends B₂O₇ groups"}, {"frequency_cm-1": 598, "symmetry": "E", "area_percent_of_strongest": "<1", "kinetic_energy_and_motion": "O 81%, B 15%; bends B₂O₇ groups"}, {"frequency_cm-1": 647, "symmetry": "E", "area_percent_of_strongest": "<1", "kinetic_energy_and_motion": "B 64%, O 35%"}, {"frequency_cm-1": 657, "symmetry": "B1", "area_percent_of_strongest": 4, "kinetic_energy_and_motion": "B 77%, O 23%"}, {"frequency_cm-1": 719, "symmetry": "E", "area_percent_of_strongest": 5, "kinetic_energy_and_motion": "O 63%, B 35%"}, {"frequency_cm-1": 725, "symmetry": "B1", "area_percent_of_strongest": 2, "kinetic_energy_and_motion": "O 78%; bends B₂O₇ groups"}, {"frequency_cm-1": 752, "symmetry": "A1", "area_percent_of_strongest": 3, "kinetic_energy_and_motion": "O 89%; stretches B–O symmetrically"}, {"frequency_cm-1": 758, "symmetry": "B2", "area_percent_of_strongest": "<1", "kinetic_energy_and_motion": "O 91%; stretches B–O symmetrically"}, {"frequency_cm-1": 761, "symmetry": "E", "area_percent_of_strongest": 3, "kinetic_energy_and_motion": "O 57%, B 28%; stretches Ge–O"}, {"frequency_cm-1": 792, "symmetry": "E", "area_percent_of_strongest": 1, "kinetic_energy_and_motion": "O 88%; bends B₂O₇ groups"}, {"frequency_cm-1": 827, "symmetry": "A1", "area_percent_of_strongest": 100, "kinetic_energy_and_motion": "O 81%, B 19%; bends B₂O₇ groups"}, {"frequency_cm-1": 828, "symmetry": "B2", "area_percent_of_strongest": 3, "kinetic_energy_and_motion": "O 90%; bends B₂O₇ groups"}, {"frequency_cm-1": 911, "symmetry": "A1", "area_percent_of_strongest": 38, "kinetic_energy_and_motion": "B 69%, O 30%; stretches B–O"}, {"frequency_cm-1": 921, "symmetry": "B2", "area_percent_of_strongest": 3, "kinetic_energy_and_motion": "B 84%; stretches B–O"}, {"frequency_cm-1": 1035, "symmetry": "E", "area_percent_of_strongest": "<1", "kinetic_energy_and_motion": "O 79%, B 18%; stretches B–O antisymmetrically"}, {"frequency_cm-1": 1139, "symmetry": "E", "area_percent_of_strongest": "<1", "kinetic_energy_and_motion": "B 70%, O 30%; stretches B–O antisymmetrically"}, {"frequency_cm-1": 1184, "symmetry": "A1", "area_percent_of_strongest": 1, "kinetic_energy_and_motion": "B 73%, O 27%; stretches B–O"}, {"frequency_cm-1": 1201, "symmetry": "B2", "area_percent_of_strongest": "<1", "kinetic_energy_and_motion": "B 74%, O 26%; stretches B–O"}], "optical_modes_by_where_symmetry_allows_them": {"Raman": "10A1 + 7B1", "Raman and infrared": "10B2 + 18E", "neither Raman nor infrared": "6A2"}, "mean_electronic_permittivity": 3.12}, "structure": {"cell": {"a": 7.247, "c": 4.814}, "sites": [["Ca", "4e", 0.1595, 0.6595, 0.4907], ["Ge", "2a", 0, 0, 0], ["B", "4e", 0.3687, 0.8687, 0.0459], ["O", "2c", 0, 0.5, 0.838], ["O", "4e", 0.355, 0.855, 0.76], ["O", "8f", 0.0792, 0.1851, 0.7978]], "relaxed_in": "r²SCAN", "starting_structure": "a guess, made by putting other elements into another crystal's structure, and relaxing or resizing it with learned potentials"}, "ground_state": {"method": "r²SCAN", "program": "dft", "energy_above_hull_meV_per_atom": 0, "magnetic_order": "none"}, "notes_on_the_results": {"notes": ["In the vibration at 827 cm⁻¹, with the largest move of an atom taken as 0.1 Å, the first-order changes of length include 0.00 to +0.06 Å for B–O (1.38 to 1.57 Å long, and changing most at 1.46), −0.10 Å for Ge–O (1.75 Å long) and −0.01 to +0.06 Å for Ca–O (2.34 to 2.54 Å long, and changing most at 2.36).", "For the three strongest lines, the sites with at least 15% of the kinetic energy are: O3 (79%) and B (19%) in the A1 line at 827 cm⁻¹; B (69%) and O3 (21%) in the A1 line at 911 cm⁻¹; O3 (54%), O1 (28%) and O2 (15%) in the A1 line at 569 cm⁻¹. An element's sites are numbered in the structure's order.", "Polar modes are given at their transverse frequencies, with only the Raman area that is scattered within about 15 cm⁻¹ of those. Their longitudinal and oblique waves scatter at other frequencies, up to 1308 cm⁻¹, and are left out of the lines, the total and the shares."]}, "run_times": {"this_property": ["r²SCAN DFPT Γ-point phonons, permittivity and Born charges with their ground state (24 atoms, 48 k-points, further k-points of its own for the field's response): 35 s on 16 vCPUs (AMD EPYC).", "r²SCAN DFPT Raman tensors and χ⁽²⁾ with their ground state (24 atoms, 36 k-points, further k-points of its own for the field's response): 50 s on 16 vCPUs (AMD EPYC).", "Together these used 23 vCPU-minutes."]}}